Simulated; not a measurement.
{"formula": "Ba2Nb2O7", "space_group": "Cmc2_1", "property": "infrared spectrum", "method": {"name": "r²SCAN, from the harmonic vibrations at Γ and the Born charges", "program": "dft", "known_error": "In our tests of r²SCAN on 200 measured infrared and Raman lines of 41 crystals, half of the frequencies were within 1.6% and nine in ten within 7%, soft ones worst, but no intensity was compared with a measurement."}, "notes": ["By symmetry, the optical modes are 11A2, seen in Raman spectra alone; and 21A1 + 10B1 + 21B2, seen in both Raman and infrared spectra.", "Only a few kinds of bond are examined in naming a mode's motion, so it may also stretch others.", "The lines are at their harmonic, transverse frequencies. Stability away from Γ wasn't calculated. Intensities are areas, averaged over directions and for a mole of the formula as it's written. A relative one has the largest as 100, and is null where symmetry forbids the line. Brackets give the direction of the field that is absorbed. Only the main shares of the kinetic energy are given.", "The remaining notes are on the crystal's structure and ground state.", "In a wide-gap oxide of Ti, V, Nb, Ta, Mo or W, the gap in r²SCAN is typically 0 to 15% below the measured edge of absorption, by our tests."], "caution": "Some of these results are doubtful; see the notes after them.", "structure": {"cell": {"a": 4.018, "b": 27.277, "c": 6.019}, "sites": [["Ba", "4a", 0, 0.0514, 0], ["Ba", "4a", 0, 0.2008, 0.4276], ["Nb", "4a", 0, 0.3364, 0.451], ["Nb", "4a", 0, 0.4389, 0.9934], ["O", "4a", 0, 0.0531, 0.5242], ["O", "4a", 0, 0.1527, 0.9833], ["O", "4a", 0, 0.2873, 0.6632], ["O", "4a", 0, 0.2968, 0.2116], ["O", "4a", 0, 0.3906, 0.7828], ["O", "4a", 0, 0.403, 0.2788], ["O", "4a", 0, 0.4941, 0.7899]], "relaxed_in": "r²SCAN", "starting_structure": "a guess, made by putting other elements into another crystal's structure, and relaxing or resizing it with learned potentials"}, "values": {"infrared_active_lines": 52, "strongest_line_cm-1": 73, "its_intensity_km_per_mol": 2048, "total_intensity_km_per_mol": 14744, "highest_polar_longitudinal_frequency_cm-1": 873, "lines": [{"frequency_cm-1": 39, "symmetry": "B2 (∥ b)", "relative_intensity": 2, "raman_active": true, "kinetic_energy": "Ba 47%, Nb 34%, O 19%"}, {"frequency_cm-1": 39, "symmetry": "A2", "relative_intensity": null, "raman_active": true, "kinetic_energy": "Nb 81%, Ba 16%"}, {"frequency_cm-1": 42, "symmetry": "A1 (∥ c)", "relative_intensity": 2, "raman_active": true, "kinetic_energy": "Ba 64%, O 19%, Nb 17%"}, {"frequency_cm-1": 51, "symmetry": "B1 (∥ a)", "relative_intensity": 11, "raman_active": true, "kinetic_energy": "Nb 74%, Ba 20%"}, {"frequency_cm-1": 64, "symmetry": "B2 (∥ b)", "relative_intensity": 0, "raman_active": true, "kinetic_energy": "Ba 64%, Nb 22%"}, {"frequency_cm-1": 64, "symmetry": "A2", "relative_intensity": null, "raman_active": true, "kinetic_energy": "Nb 89%"}, {"frequency_cm-1": 65, "symmetry": "A1 (∥ c)", "relative_intensity": 0, "raman_active": true, "kinetic_energy": "Ba 84%"}, {"frequency_cm-1": 73, "symmetry": "B1 (∥ a)", "relative_intensity": 100, "raman_active": true, "kinetic_energy": "Nb 52%, Ba 31%, O 17%"}, {"frequency_cm-1": 78, "symmetry": "A1 (∥ c)", "relative_intensity": 0, "raman_active": true, "kinetic_energy": "Ba 46%, Nb 33%, O 21%"}, {"frequency_cm-1": 80, "symmetry": "B2 (∥ b)", "relative_intensity": 7, "raman_active": true, "kinetic_energy": "Ba 75%"}, {"frequency_cm-1": 95, "symmetry": "A2", "relative_intensity": null, "raman_active": true, "kinetic_energy": "Ba 74%"}, {"frequency_cm-1": 101, "symmetry": "B1 (∥ a)", "relative_intensity": 26, "raman_active": true, "kinetic_energy": "Ba 53%, Nb 35%"}, {"frequency_cm-1": 104, "symmetry": "A2", "relative_intensity": null, "raman_active": true, "kinetic_energy": "Ba 87%"}, {"frequency_cm-1": 113, "symmetry": "A1 (∥ c)", "relative_intensity": 2, "raman_active": true, "kinetic_energy": "Nb 45%, O 29%, Ba 26%"}, {"frequency_cm-1": 128, "symmetry": "A1 (∥ c)", "relative_intensity": 10, "raman_active": true, "kinetic_energy": "Ba 50%, O 30%, Nb 20%"}, {"frequency_cm-1": 131, "symmetry": "B2 (∥ b)", "relative_intensity": 2, "raman_active": true, "kinetic_energy": "Ba 48%, O 28%, Nb 25%"}, {"frequency_cm-1": 136, "symmetry": "B2 (∥ b)", "relative_intensity": 0, "raman_active": true, "kinetic_energy": "Ba 56%, Nb 27%, O 17%"}, {"frequency_cm-1": 145, "symmetry": "B2 (∥ b)", "relative_intensity": 3, "raman_active": true, "kinetic_energy": "Nb 40%, O 33%, Ba 27%"}, {"frequency_cm-1": 146, "symmetry": "A1 (∥ c)", "relative_intensity": 4, "raman_active": true, "kinetic_energy": "Nb 36%, Ba 36%, O 29%"}, {"frequency_cm-1": 146, "symmetry": "B1 (∥ a)", "relative_intensity": 87, "raman_active": true, "kinetic_energy": "O 61%, Ba 36%"}, {"frequency_cm-1": 163, "symmetry": "A1 (∥ c)", "relative_intensity": 0, "raman_active": true, "kinetic_energy": "O 53%, Ba 26%, Nb 21%"}, {"frequency_cm-1": 175, "symmetry": "B2 (∥ b)", "relative_intensity": 1, "raman_active": true, "kinetic_energy": "O 53%, Nb 26%, Ba 21%"}, {"frequency_cm-1": 179, "symmetry": "A1 (∥ c)", "relative_intensity": 6, "raman_active": true, "kinetic_energy": "O 77%, Nb 17%"}, {"frequency_cm-1": 183, "symmetry": "A2", "relative_intensity": null, "raman_active": true, "kinetic_energy": "O 90%"}, {"frequency_cm-1": 225, "symmetry": "A1 (∥ c)", "relative_intensity": 9, "raman_active": true, "kinetic_energy": "O 85%"}, {"frequency_cm-1": 234, "symmetry": "B2 (∥ b)", "relative_intensity": 0, "raman_active": true, "kinetic_energy": "O 82%"}, {"frequency_cm-1": 246, "symmetry": "B2 (∥ b)", "relative_intensity": 0, "raman_active": true, "kinetic_energy": "O 91%"}, {"frequency_cm-1": 255, "symmetry": "B1 (∥ a)", "relative_intensity": 18, "raman_active": true, "kinetic_energy": "O 93%"}, {"frequency_cm-1": 262, "symmetry": "A2", "relative_intensity": null, "raman_active": true, "kinetic_energy": "O 96%"}, {"frequency_cm-1": 274, "symmetry": "B1 (∥ a)", "relative_intensity": 6, "raman_active": true, "kinetic_energy": "O 95%"}, {"frequency_cm-1": 281, "symmetry": "B2 (∥ b)", "relative_intensity": 0, "raman_active": true, "kinetic_energy": "O 86%"}, {"frequency_cm-1": 288, "symmetry": "A1 (∥ c)", "relative_intensity": 7, "raman_active": true, "kinetic_energy": "O 90%"}, {"frequency_cm-1": 289, "symmetry": "A2", "relative_intensity": null, "raman_active": true, "kinetic_energy": "O 97%"}, {"frequency_cm-1": 307, "symmetry": "A1 (∥ c)", "relative_intensity": 10, "raman_active": true, "kinetic_energy": "O 87%"}, {"frequency_cm-1": 308, "symmetry": "B2 (∥ b)", "relative_intensity": 7, "raman_active": true, "kinetic_energy": "O 78%, Nb 19%"}, {"frequency_cm-1": 314, "symmetry": "A1 (∥ c)", "relative_intensity": 0, "raman_active": true, "kinetic_energy": "O 90%"}, {"frequency_cm-1": 321, "symmetry": "A2", "relative_intensity": null, "raman_active": true, "kinetic_energy": "O 98%"}, {"frequency_cm-1": 330, "symmetry": "A1 (∥ c)", "relative_intensity": 36, "raman_active": true, "kinetic_energy": "O 80%, Nb 20%"}, {"frequency_cm-1": 331, "symmetry": "B1 (∥ a)", "relative_intensity": 3, "raman_active": true, "kinetic_energy": "O 98%"}, {"frequency_cm-1": 351, "symmetry": "A2", "relative_intensity": null, "raman_active": true, "kinetic_energy": "O 99%"}, {"frequency_cm-1": 358, "symmetry": "B1 (∥ a)", "relative_intensity": 0, "raman_active": true, "kinetic_energy": "O 100%"}, {"frequency_cm-1": 360, "symmetry": "B2 (∥ b)", "relative_intensity": 1, "raman_active": true, "kinetic_energy": "O 92%"}, {"frequency_cm-1": 370, "symmetry": "B2 (∥ b)", "relative_intensity": 43, "raman_active": true, "kinetic_energy": "O 76%, Nb 24%"}, {"frequency_cm-1": 370, "symmetry": "A1 (∥ c)", "relative_intensity": 3, "raman_active": true, "kinetic_energy": "O 81%, Nb 18%"}, {"frequency_cm-1": 391, "symmetry": "B2 (∥ b)", "relative_intensity": 4, "raman_active": true, "kinetic_energy": "O 72%, Nb 27%"}, {"frequency_cm-1": 403, "symmetry": "A1 (∥ c)", "relative_intensity": 3, "raman_active": true, "kinetic_energy": "O 85%"}, {"frequency_cm-1": 420, "symmetry": "B2 (∥ b)", "relative_intensity": 13, "raman_active": true, "kinetic_energy": "O 90%"}, {"frequency_cm-1": 437, "symmetry": "B2 (∥ b)", "relative_intensity": 5, "raman_active": true, "kinetic_energy": "O 94%"}, {"frequency_cm-1": 438, "symmetry": "A1 (∥ c)", "relative_intensity": 4, "raman_active": true, "kinetic_energy": "O 80%, Nb 19%"}, {"frequency_cm-1": 450, "symmetry": "A2", "relative_intensity": null, "raman_active": true, "kinetic_energy": "O 100%", "motion": "stretches Nb–O"}, {"frequency_cm-1": 457, "symmetry": "B1 (∥ a)", "relative_intensity": 4, "raman_active": true, "kinetic_energy": "O 100%", "motion": "stretches Nb–O"}, {"frequency_cm-1": 481, "symmetry": "A2", "relative_intensity": null, "raman_active": true, "kinetic_energy": "O 100%", "motion": "stretches Nb–O"}, {"frequency_cm-1": 494, "symmetry": "B1 (∥ a)", "relative_intensity": 52, "raman_active": true, "kinetic_energy": "O 100%", "motion": "stretches Nb–O"}, {"frequency_cm-1": 532, "symmetry": "B2 (∥ b)", "relative_intensity": 51, "raman_active": true, "kinetic_energy": "O 87%", "motion": "stretches Nb–O"}, {"frequency_cm-1": 579, "symmetry": "A1 (∥ c)", "relative_intensity": 86, "raman_active": true, "kinetic_energy": "O 90%", "motion": "stretches Nb–O"}, {"frequency_cm-1": 613, "symmetry": "A1 (∥ c)", "relative_intensity": 22, "raman_active": true, "kinetic_energy": "O 88%", "motion": "stretches Nb–O"}, {"frequency_cm-1": 662, "symmetry": "B2 (∥ b)", "relative_intensity": 19, "raman_active": true, "kinetic_energy": "O 88%", "motion": "stretches Nb–O"}, {"frequency_cm-1": 690, "symmetry": "A1 (∥ c)", "relative_intensity": 19, "raman_active": true, "kinetic_energy": "O 85%", "motion": "stretches Nb–O"}, {"frequency_cm-1": 728, "symmetry": "B2 (∥ b)", "relative_intensity": 0, "raman_active": true, "kinetic_energy": "O 85%", "motion": "stretches Nb–O"}, {"frequency_cm-1": 783, "symmetry": "B2 (∥ b)", "relative_intensity": 21, "raman_active": true, "kinetic_energy": "O 93%", "motion": "stretches Nb–O"}, {"frequency_cm-1": 819, "symmetry": "A1 (∥ c)", "relative_intensity": 4, "raman_active": true, "kinetic_energy": "O 89%", "motion": "stretches Nb–O"}, {"frequency_cm-1": 856, "symmetry": "B2 (∥ b)", "relative_intensity": 2, "raman_active": true, "kinetic_energy": "O 91%", "motion": "stretches Nb–O"}, {"frequency_cm-1": 862, "symmetry": "A1 (∥ c)", "relative_intensity": 4, "raman_active": true, "kinetic_energy": "O 90%", "motion": "stretches Nb–O"}]}, "ground_state": {"method": "r²SCAN", "program": "dft", "energy_above_hull_meV_per_atom": 10, "magnetic_order": "none"}, "notes_on_the_results": {"notes": ["The second strongest line, at 146 cm⁻¹, is 87% as strong as the strongest, so a small error could make them change places.", "The Born charges, as means over directions and each element's atoms, are 2.82 for Ba, 6.39 for Nb and −2.63 for O. A line's dipole needn't follow from the mean Born charges, since their principal values run from 4.93 to 7.62 for Nb and from −5.86 to −1.21 for O."]}, "run_times": {"this_property": ["r²SCAN DFPT Γ-point phonons, permittivity and Born charges with their ground state (22 atoms, 40 k-points, further k-points of its own for the field's response): 1.8 min on 16 vCPUs (AMD EPYC).", "r²SCAN DFPT Γ-point phonons with their ground state (22 atoms, 120 k-points): 3.3 min on 16 vCPUs (AMD EPYC).", "Together these used 82 vCPU-minutes."]}}